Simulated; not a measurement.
{"property": "how strain changes a hop's barrier", "host": "zinc-blende AlAs", "formula": "AlAs", "defect": "an interstitial Be", "symbol": "Be_i", "charges": [2], "method": "Plane-wave PAW DFT, as the runs below name it.", "no_result": "The saddle search stopped at step 3 on a point that it couldn't confirm as either a saddle or a minimum.", "run_times": ["r²SCAN relaxation and search for lower states of the perfect supercell, in the DFT code (256 atoms): 180 s on 32 vCPUs (AMD EPYC).", "r²SCAN relaxation and search for lower states, in the DFT code (257 atoms): 366 s on 32 vCPUs (AMD EPYC 9755).", "r²SCAN relaxations and searches for lower states under strain of the perfect supercell, in the DFT code, 3 runs (256 atoms): 497 to 918 s each on 32 vCPUs (AMD EPYC).", "r²SCAN relaxations and searches for lower states under strain, in the DFT code (257 atoms): 2,561 s on 32 vCPUs (Intel Xeon 6975P-C).", "r²SCAN saddle search and search for lower states, in the DFT code, 2 runs: 1,059 to 1,307 s each on 32 vCPUs (AMD EPYC 9755, Intel Xeon 6975P-C)."]}